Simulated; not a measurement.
{"series": "Adsorption of the compounds M(NMe2)4 on hydroxylated monoclinic HfO₂(001), with 7.6 bridging OH per nm²", "what_changes": "the central atom M", "about": "These values are gathered from the members' own records, and the series may have further members that aren't given here. A pair of members is compared in the methods that have both. The methods disagree on it if two put it in opposite orders, each by more than any stated margin, and it's otherwise too close to tell if one is within that margin. Signs are counted likewise. A percentage is null where the mean size is within the margin. Agreement between methods doesn't show that they're right.", "quantities": [{"quantity": "adsorption energy, in eV", "methods_and_checks": ["Plane-wave PAW DFT, with one adsorbate in a periodic slab's cell. A learned potential proposed the poses, r²SCAN+rVV10 relaxed the best, and the other functionals took its lowest structure, which they relaxed again on metals and left as it was elsewhere, so another form may be lower in them. Each value is for the lowest structure found in which the adsorbate stays whole, counted from the clean slab and the free adsorbate, and is negative for binding. A member that reacted in every start, or in effect in its lowest structure, is missing. Reactions weren't searched for and no barrier was calculated, so a member with no remark on a lower product may be only metastable too. Members can also differ in their cell, as each one's coverage shows, and unlike surfaces in their slab's thickness and in how fully they're ended."], "members": [{"member": "Zr(NMe2)4", "note": "0.9 per nm²; Zr bonded to the surface's O at 2.19 Å; the search also met a lower product of a reaction, at -3.03 eV in r²SCAN+rVV10; its class is unchecked against measurements", "r²SCAN+rVV10": -2.46, "rev-vdW-DF2": -1.8, "RPBE-D3": -1.7, "HSE06-D3": -2.54, "ωB97M-V": -2.76}, {"member": "Sn(NMe2)4", "note": "0.9 per nm²; N bonded to the surface's Hf at 2.46 Å, hydrogen-bonded; the search also met a lower product of a reaction, at -2.54 eV in r²SCAN+rVV10; its class is unchecked against measurements", "r²SCAN+rVV10": -2.14, "rev-vdW-DF2": -1.67, "RPBE-D3": -1.69, "HSE06-D3": -2.13, "ωB97M-V": -2.09}, {"member": "Hf(NMe2)4", "note": "0.9 per nm²; Hf bonded to the surface's O at 2.17 Å; the search also met a lower product of a reaction, at -2.95 eV in r²SCAN+rVV10; its class is unchecked against measurements", "r²SCAN+rVV10": -2.41, "rev-vdW-DF2": -1.74, "RPBE-D3": -1.65, "HSE06-D3": -2.5, "ωB97M-V": -2.74}], "agreement": {"margin": 0.05, "all methods": {"on_each_member's_sign": {"agree": 3, "disagree": 0}, "on_each_pair's_order": {"agree": 0, "disagree": 0, "too_close_to_tell": 3}}, "rev-vdW-DF2 against r²SCAN+rVV10": {"on_each_member's_sign": {"agree": 3, "disagree": 0}, "on_each_pair's_order": {"agree": 2, "disagree": 0, "too_close_to_tell": 1}, "mean_difference": 0.6, "mean_absolute_difference_as_percent_of_the_mean_size": 25.7, "mean_absolute_difference_in_changes_between_members_as_percent_of_their_mean_size": 62.5}, "RPBE-D3 against r²SCAN+rVV10": {"on_each_member's_sign": {"agree": 3, "disagree": 0}, "on_each_pair's_order": {"agree": 0, "disagree": 0, "too_close_to_tell": 3}, "mean_difference": 0.657, "mean_absolute_difference_as_percent_of_the_mean_size": 28.1, "mean_absolute_difference_in_changes_between_members_as_percent_of_their_mean_size": 96.9}, "HSE06-D3 against r²SCAN+rVV10": {"on_each_member's_sign": {"agree": 3, "disagree": 0}, "on_each_pair's_order": {"agree": 2, "disagree": 0, "too_close_to_tell": 1}, "mean_difference": -0.0533, "mean_absolute_difference_as_percent_of_the_mean_size": 2.6, "mean_absolute_difference_in_changes_between_members_as_percent_of_their_mean_size": 31.3}, "ωB97M-V against r²SCAN+rVV10": {"on_each_member's_sign": {"agree": 3, "disagree": 0}, "on_each_pair's_order": {"agree": 2, "disagree": 0, "too_close_to_tell": 1}, "mean_difference": -0.193, "mean_absolute_difference_as_percent_of_the_mean_size": 9.7, "mean_absolute_difference_in_changes_between_members_as_percent_of_their_mean_size": 118.8}}}]}